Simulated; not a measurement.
{"formula": "Hf3Pt12Au", "space_group": "P4/mmm", "property": "plasma frequency and Fermi velocity", "method": {"name": "r²SCAN", "program": "The DFT code and BoltzTraP2 26.3.1", "known_error": "In our tests on 28 metals, its plasma frequencies missed the measured ones by 13% in the median and were mostly too high, most of all in the magnets Fe and FeSn, at 1.7 and 2.6 times the measured."}, "notes": ["BoltzTraP2 interpolated the bands from 546 irreducible k-points. The sums over the Fermi surface are at 300 K, without spin–orbit coupling. The plasma frequency is Drude's, unscreened. All electrons are taken to have one mean free path λ, which isn't calculated. Correlations that make electrons heavier are left out."], "values": {"plasma_frequency_eV": 3.56, "rms_fermi_velocity_1e5_m_per_s": 3.94, "resistivity_times_mean_free_path_1e-16_ohm_m2": 17.5, "lowest_plasma_frequency_eV": 2.42, "highest_plasma_frequency_eV": 4.01, "resistivity_times_mean_free_path_along_best_axis_1e-16_ohm_m2": 14.3, "resistivity_times_mean_free_path_along_worst_axis_1e-16_ohm_m2": 31.6}, "structure": {"cell": {"a": 3.997, "c": 16.051}, "sites": [["Hf", "1a", 0, 0, 0], ["Hf", "2g", 0, 0, 0.254], ["Pt", "1c", 0.5, 0.5, 0], ["Pt", "1d", 0.5, 0.5, 0.5], ["Pt", "2h", 0.5, 0.5, 0.2479], ["Pt", "4i", 0, 0.5, 0.1241], ["Pt", "4i", 0, 0.5, 0.3714], ["Au", "1b", 0, 0, 0.5]], "relaxed_in": "r²SCAN", "starting_structure": "a guess, made by putting other elements into another crystal's structure, and relaxing or resizing it with learned potentials"}, "ground_state": {"method": "r²SCAN", "program": "dft", "energy_above_hull_meV_per_atom": 6, "magnetic_order": "none"}, "notes_on_the_results": {"notes": ["The plasma frequency is 4.01 eV in the ab plane and 2.42 along c, with a root mean square of 3.56. On their own k-mesh, these sums have 0.50 states per eV and atom at the Fermi level.", "The resistivity times λ is 14.3 × 10⁻¹⁶ Ω m² in the ab plane and 31.6 along c, with a harmonic mean of 17.5."]}, "run_times": {"this_property": ["r²SCAN single point with band energies, 7 runs (16 atoms, 196 k-points): from 14 s (bands at 40 k-points) to 73 s (bands at 320 k-points) on 16 vCPUs, summing to 4.4 min.", "BoltzTraP2, band interpolation and Boltzmann transport, 4 runs (16 atoms): from 5 s (13 bands, 40 irreducible k-points) to 9 s (11 bands, 546 irreducible k-points) on 4 vCPUs (AMD EPYC), summing to 27 s.", "Together these used 72 vCPU-minutes."]}}